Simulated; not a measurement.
{"property": "nucleation of a metal on a surface: a small cluster, flat against heaped", "metal": "Pt", "atoms": 4, "substrate": "bare β-Mo₂N(001)", "series": ["Pt clusters on bare β-Mo₂N(001), by the number of atoms", "Clusters of 4 atoms on bare β-Mo₂N(001), by the metal", "Clusters of 4 Pt atoms, by the substrate"], "slab": "The slab was cut from the bulk crystal, with 4 atomic layers. The lowest 2 are held at the bulk's places. Its cell has 96 atoms. In r²SCAN+rVV10 this slab is slightly lower with weak magnetic moments, which may be an artefact of the functional.", "method": "Plane-wave PAW DFT, with a dipole correction, a 3×3 k-mesh and 0.15 eV of Gaussian smearing, from which the energies are extrapolated to none. PBEsol (cutoff 510 eV) chose the structures. r²SCAN+rVV10 (570 eV) and RPBE (510 eV) relaxed those again wherever they give a value, with no wider search. All are on r²SCAN+rVV10's lattice. In the DFT code each final energy had a search for lower electronic states with collinear spins, which doesn't try every magnetic order. There is no spin–orbit, zero-point or thermal term, and no vibrations were calculated. The free atom is in each method's lowest state, which needn't be the real atom's.", "search": "The learned potentials PET-MAD-S v1.6.0 and PET-OMat-S v1.0.0 (with D3) and a third one relaxed 450 random, grown and altered starts, and any that split or came within 4.3 Å of its periodic image was dropped. PBEsol at 450 eV on a 2×2 k-mesh shifted off Γ began to relax 20 of their low structures, and went on with 10, of which 4 had the full settings. A potential also chose some of the relaxations' steps, but every structure here ends on DFT's own forces (at most 0.06 eV/Å, or 0.08 in the other relaxed methods).", "definitions": "A cluster is heaped if an atom sits on top of others, or stands over 1.2 Å above one and clearly further from the slab, so an upright one counts. Any other is called flat, and can be tilted, puckered or even three-dimensional. Either may be a saddle. One under which a bond of the slab has parted counts apart, as reacted. Reactions, alloying and defects weren't searched for. But for their difference, the energies are of the lower of flat and heaped, and a positive binding is a gain.", "known_errors": "This method missed our own marks against measurements. In r²SCAN+rVV10, dimers' binding on metals had a median error of 47% (0.09 eV; always guessing the measured median gives 34%), too strong in 6 of 14, with the right sign in 10 of 11 changes over 0.1 eV. Lone atoms' binding, nearly all on metals, had a median error of 26% (0.53 eV; always guessing the measured median gives 15%), too strong in 21 of 26, with the right sign in 48 of 62 changes over 0.1 eV. Whether the flat cluster of six is the lower gave the observed wetting in 50 of 59 pairs, and wrongly said 'wets' in 9 and 'does not wet' in 0, while guessing that metals alone are wetted gets 50. No nitride, silica or passivated face was among these. A search of twice the effort from another seed, on 25 random pairs of this sort, ended over 0.1 eV lower for 8 of 129 structures and as much higher for 1 (by at most 1.2 eV, or 11% of that one's binding against free atoms). It found 6 forms that the first hadn't, and missed 3. With a denser mesh (and a metal one layer thicker) or a wider sheet, the binding per atom of 12 clusters of four against free atoms moved by at most 0.09 eV (2%). Heaped less flat moved by at most 0.11 eV (10% of its mean size), but for one case whose new search missed the lowest heap, by 2.0 eV.", "doubts": ["Some of these results are doubtful; see the notes after them."], "energies_eV": {"binding per atom, against lone adatoms": {"PBEsol": -0.14}, "binding of the last atom, against a lone adatom": {"PBEsol": 0.1}, "energy per atom over the bulk metal": {"PBEsol": 0.13}, "binding per atom, against free atoms": {"PBEsol": 6.29}, "binding against two clusters, of 2 and 2 atoms": {"PBEsol": 2.62}}, "changes_of_form": ["In r²SCAN+rVV10 the flat cluster fell apart.", "In RPBE the flat cluster fell apart."], "structures_in_PBEsol": {"surface_cell_ang": [[12.01, 0.0], [0.0, 12.01]], "flat": {"shape": "planar", "raised_atoms": 0, "distances_between_neighbours_ang": [2.69, 2.76, 2.78], "each_atom's_nearest_in_the_slab_ang": ["Mo 2.65, Mo 2.67, Mo 2.68, Mo 2.73", "Mo 2.60, Mo 2.63, Mo 2.74, Mo 2.86", "N 2.11", "Mo 2.61, Mo 2.63, Mo 2.77, Mo 2.83"], "heights_over_the_clean_slab's_highest_atom_but_H_ang": [1.43, 1.46, 1.73, 1.44], "largest_move_of_a_slab_atom_but_H_ang": 0.37, "bader_charge_e": -2.21, "atoms'_Hirshfeld_moments_muB": [0.0, 0.0, 0.0, 0.0], "moment_of_the_cell_muB": 0.0, "work_function_eV": 4.53, "binding_within_the_cluster_lifted_off_and_frozen_eV": 8.16, "binding_of_that_frozen_cluster_to_the_slab_eV": 16.99, "distance_to_its_periodic_image_ang": 6.5, "atoms_from_its_middle_ang": ["Pt 0.00 -2.12 -0.08", "Pt 2.75 0.76 -0.06", "Pt 0.00 0.55 0.21", "Pt -2.75 0.81 -0.07"], "nearest_slab_atoms_ang": ["N -0.01 0.85 -1.88", "Mo 1.60 2.35 -1.77", "Mo -1.63 -0.86 -1.75", "Mo 1.51 -0.74 -1.82", "Mo -1.53 2.28 -1.88", "Mo 1.44 -3.61 -1.77", "Mo -1.42 -3.66 -1.83", "Mo 4.37 -0.64 -1.77", "Mo -4.42 2.24 -1.76", "Mo -4.44 -0.63 -1.83", "Mo 4.45 2.22 -1.82", "N -3.04 3.85 -1.51", "N 3.07 -2.29 -1.53"]}, "heaped": {"shape": "three-dimensional", "raised_atoms": 1, "distances_between_neighbours_ang": [2.53, 2.53, 2.64, 2.73, 2.84, 2.84], "each_atom's_nearest_in_the_slab_ang": ["Mo 4.11", "Mo 2.68, Mo 2.68, Mo 2.74, Mo 2.78", "N 2.03", "N 2.03"], "heights_over_the_clean_slab's_highest_atom_but_H_ang": [3.57, 1.45, 1.64, 1.64], "largest_move_of_a_slab_atom_but_H_ang": 0.22, "bader_charge_e": -1.21, "atoms'_Hirshfeld_moments_muB": [0.0, 0.0, 0.0, 0.0], "moment_of_the_cell_muB": 0.0, "work_function_eV": 4.36, "binding_within_the_cluster_lifted_off_and_frozen_eV": 11.73, "binding_of_that_frozen_cluster_to_the_slab_eV": 11.16, "distance_to_its_periodic_image_ang": 9.3, "atoms_from_its_middle_ang": ["Pt -0.04 -0.04 1.49", "Pt -1.16 -1.16 -0.63", "Pt -0.37 1.56 -0.44", "Pt 1.56 -0.37 -0.43"], "nearest_slab_atoms_ang": ["N -1.38 1.91 -2.16", "N 1.91 -1.38 -2.16", "Mo 0.23 0.23 -2.60", "Mo 0.19 -2.72 -2.34", "Mo -2.72 0.19 -2.34", "Mo 0.32 3.36 -2.32", "Mo 3.36 0.32 -2.32", "Mo -2.67 -2.66 -2.35"]}}, "lone_adatom": {"binding_against_the_free_atom_eV": {"PBEsol": 6.43, "r²SCAN+rVV10": 6.12, "RPBE": 5.13}, "in_PBEsol": {"each_atom's_nearest_in_the_slab_ang": ["Mo 2.67, Mo 2.67, Mo 2.72, Mo 2.72"], "heights_over_the_clean_slab's_highest_atom_but_H_ang": [1.44], "largest_move_of_a_slab_atom_but_H_ang": 0.08, "bader_charge_e": -0.73, "atoms'_Hirshfeld_moments_muB": [0.0], "moment_of_the_cell_muB": 0.0, "work_function_eV": 4.05}}, "free_atom's_unpaired_electrons": {"PBEsol": 2.0, "r²SCAN+rVV10": 2.0, "RPBE": 2.0}, "bulk_metal_cohesive_energy_eV": {"PBEsol": 6.41, "r²SCAN+rVV10": 6.11, "RPBE": 4.83}, "clean_slab_in_PBEsol": {"work_function_eV": 3.91}, "other_runs": "Those of the lone adatom, the clean slab and the other references are in this pair's record of two atoms, and each smaller cluster's in its own.", "notes_on_the_results": {"doubts": ["With 4 Pt, a heaped structure that was about 1.1 eV lower on the rough settings didn't keep that form as it was relaxed further. So the heaped one that is left lies high, and the energies that would rest on it are left out.", "With 2 and 3 Pt a reacted structure lies lower in PBEsol, so the intact ones that the energies use are only metastable.", "The program questioned the state or energy of the free atom in PBEsol (fractionally_occupied_shell).", "The clean slab is magnetic in r²SCAN+rVV10, which may be an artefact, and the energies there include whatever of that magnetism the metal quenches."]}, "run_times": ["relaxations with a learned potential, and not DFT, 5 runs (100 atoms): 1 to 8 s each on one shared H100.", "search for a cluster's structures on the learned potential PET-MAD-S v1.6.0 (100 atoms): 791 s on 8 vCPUs (AMD EPYC).", "search for a cluster's structures on the learned potential PET-OMat-S v1.0.0 (100 atoms): 739 s on 8 vCPUs (AMD EPYC).", "PBEsol points of a first look at a cluster, in the DFT code, 4 runs (100 atoms): 122 to 352 s each on 8 vCPUs (AMD EPYC 9755, Intel Xeon).", "PBEsol points of a first look at a cluster (first steps chosen on PET-OMat-S v1.0.0, corrected to them), in the DFT code, 7 runs (100 atoms): 92 to 223 s each on 8 vCPUs (AMD EPYC, AMD EPYC 9755, Intel Xeon).", "PBEsol points of a first look at a cluster (first steps chosen on PET-MAD-S v1.6.0, corrected to them), in the DFT code, 9 runs (100 atoms): 112 to 250 s each on 8 vCPUs (AMD EPYC, AMD EPYC 9755, Intel Xeon).", "PBEsol points that relax a cluster (first steps chosen on PET-MAD-S v1.6.0, corrected to them), in the DFT code, 4 runs (100 atoms): 261 to 1,154 s each on 8 vCPUs (AMD EPYC, Intel Xeon).", "PBEsol points that relax a cluster, in the DFT code, 3 runs (100 atoms): 426 to 674 s each on 8 vCPUs (Intel Xeon).", "PBEsol points that relax a cluster (first steps chosen on PET-OMat-S v1.0.0, corrected to them), in the DFT code, 3 runs (100 atoms): 315 to 1,382 s each on 8 vCPUs (AMD EPYC, AMD EPYC 9755, Intel Xeon).", "PBEsol points that relax a cluster, with the search for lower states (first steps chosen on PET-MAD-S v1.6.0, corrected to them), in the DFT code (100 atoms): 602 s on 32 vCPUs (AMD EPYC).", "PBEsol points that relax a cluster, with the search for lower states, in the DFT code (100 atoms): 824 s on 32 vCPUs (Intel Xeon).", "PBEsol points that relax a cluster, with the search for lower states (first steps chosen on PET-OMat-S v1.0.0, corrected to them), in the DFT code, 2 runs (100 atoms): 1,053 to 1,421 s each on 32 vCPUs (Intel Xeon).", "r²SCAN+rVV10 points that relax a cluster, with the search for lower states (first steps chosen on PET-MAD-S v1.6.0, corrected to them), in the DFT code (100 atoms): 4,062 s on 32 vCPUs (AMD EPYC).", "RPBE points that relax a cluster, with the search for lower states (first steps chosen on PET-MAD-S v1.6.0, corrected to them), in the DFT code (100 atoms): 1,647 s on 32 vCPUs (Intel Xeon).", "PBEsol single points of a cluster lifted off its slab, with the search for lower states, in the DFT code, 2 runs (4 atoms): 59 to 74 s each on 8 vCPUs (AMD EPYC 9755).", "r²SCAN+rVV10 points that relax a cluster, with the search for lower states (first steps chosen on PET-OMat-S v1.0.0, corrected to them), in the DFT code (100 atoms): 1,015 s on 32 vCPUs (AMD EPYC).", "RPBE points that relax a cluster, with the search for lower states (first steps chosen on PET-OMat-S v1.0.0, corrected to them), in the DFT code (100 atoms): 455 s on 32 vCPUs (AMD EPYC)."]}